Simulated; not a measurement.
{"material": "Pa-3 MgSe₂(100) on P3₁21 Te(10-10)", "family": "junctions of semiconductors and insulators", "design": {"substrate": "Te", "film": "MgSe2", "fit": 1}, "method": "One abrupt interface between two stoichiometric slabs in vacuum, at 0 K, with the film strained to the substrate. Indices are on the axes of each space group's standard setting. Each crystal was relaxed beforehand in r²SCAN+rVV10 in VASP. The learned potential PET-MAD ranked its faces and endings, and with D3 chose the arrangement, and but for magnetic metals and some other magnets set the film's thinning and inner displacements and each slab's far face, which DFT holds as they are. r²SCAN+rVV10 in our DFT code (PAW, 480 eV, dipole correction) relaxed up to 6 Å on each side of the interface, and the same atoms of each slab alone, for up to three pairs of endings. The values are those of the pair with the highest work of separation less the cost of its two cuts, which is the potential's less what the bare slabs gain in DFT. Band edges are those of the unstrained bulk crystals in HSE06, plus any spin–orbit shift from r²SCAN in VASP, lined up by the atoms' potentials in each slab's middle, and followed to the interface along any field there.", "check_against_measurements": {"summary": "The valence offsets were compared with published measurements on 103 pairs, whatever face was measured, and the conduction offsets on 40, many of them derived from measured gaps. They were 0.91 and 0.93 eV off (root mean square). Half of the valence offsets were within 0.38 eV, but 19 missed by over 1 eV, and the worst by 3.9 eV. Sorted afterwards, those with a face that is said to be made neutral by a partly filled plane, or with a warning of a field, did no better than predicting no change, and those with a gap of over 6 eV were about 1.2 eV off. The work and the dipole are unchecked. About a fifth of the library was added after this comparison: most of its magnets, ordered alloys and semimetals, every crystal of over 24 atoms, and those with Pr, Nd or a noble gas.", "properties": {"valence offset": {"bar": "missed, with a mean error in a change of 0.92 eV, against a bar of 0.35 and 1.76 for predicting no change", "least_change_taken_as_resolved": "0.95 eV"}, "conduction offset": {"bar": "missed, with a mean error in a change of 0.70 eV, against a bar of 0.35 and 1.42 for predicting no change", "least_change_taken_as_resolved": "0.95 eV"}}}, "warnings": ["Nothing tests how far the two crystals would react in time, or whether this interface could be grown. Other faces, endings or oxygen contents can give very different values."], "substrate": {"formula": "Te", "space_group": "P3_121", "lattice_lengths_A": [4.467, 4.467, 5.95], "face": "(10-10)", "cells_in_the_ending": 1, "outer_planes_before_relaxing": "Te, Te at 1.0 Å, Te at 2.1 Å", "hse06_gap_eV": 0.41, "r2scan_rvv10_gap_without_spin_orbit_coupling_eV": 0.34, "spin_orbit_coupling_included": true, "bare_ionisation_energy_eV": 4.7, "bare_electron_affinity_eV": 4.29}, "film": {"formula": "MgSe2", "space_group": "Pa-3", "lattice_lengths_A": [6.441, 6.441, 6.441], "face": "(100)", "cells_in_the_ending": 1, "outer_planes_before_relaxing": "Se₂, Mg₂ at 0.7 Å, Se₂ at 1.4 Å", "on_the_relaxed_bare_face": "each element's outermost atom lies at a depth of 0.0 Å for Se and 1.0 Å for Mg", "note": "The lattice lengths are the unstrained crystal's, and the bare levels the strained film's.", "hse06_gap_eV": 2.67, "r2scan_rvv10_gap_without_spin_orbit_coupling_eV": 2.09, "spin_orbit_coupling_included": true, "bare_ionisation_energy_eV": 5.94, "bare_electron_affinity_eV": 3.27}, "fit": "4 cells of MgSe₂(100) on 6 of Te(10-10), with [011] along [1-210], in 159.5 Å² and 252 atoms; the film is strained by −1.9% and −2.0% in the plane and +1.5% along its normal", "values": {"valence_offset_eV": -1.05, "conduction_offset_eV": 1.2, "work_of_separation_J_per_m2": 0.29, "shortest_distance_across_A": 3.15, "interface_dipole_eV": 0.18, "alignment": "straddling (type I), with the lower conduction edge in Te and the higher valence edge in Te"}, "standard_errors": {}, "definitions": {"valence_offset_eV": "The film's valence edge less the substrate's.", "conduction_offset_eV": "The film's conduction edge less the substrate's.", "work_of_separation_J_per_m2": "The energy to part the interface into two relaxed slabs, with the film still strained.", "shortest_distance_across_A": "The shortest distance between an atom of the substrate and one of the film.", "interface_dipole_eV": "How far joining raises the film's levels against the substrate's, from where a common vacuum level puts them."}, "search": ["the learned potential PET-MAD, with D3's dispersion, relaxed 32 placings, and has a work of separation of 0.30 J/m² for this one", "Te ends, before relaxing and in one cell of its face, in Te, Te at 1.0 Å, Te at 2.1 Å", "MgSe₂ ends, before relaxing and in one cell of its face, in Se₂, Mg₂ at 0.7 Å, Se₂ at 1.4 Å"], "other_endings": [], "bonding": "shortest distance across 3.15 Å (Se–Te, the film's atom first); contacts within 1.17 times their covalent radii and 0.7 Å of both atoms' shortest: none", "structure": {"cell_A": [[8.933, 0.0, 0.0], [0.0, 17.851, 0.0], [0.0, 0.0, 56.0]], "symbols": "Te Te Te Te Te Te Te Te Te Te Te Te Te Te Te Te Te Te Te Te Te Te Te Te Te Te Te Te Te Te Te Te Te Te Te Te Te Te Te Te Te Te Te Te Te Te Te Te Te Te Te Te Te Te Te Te Te Te Te Te Te Te Te Te Te Te Te Te Te Te Te Te Te Te Te Te Te Te Te Te Te Te Te Te Te Te Te Te Te Te Te Te Te Te Te Te Te Te Te Te Te Te Te Te Te Te Te Te Se Se Mg Mg Se Se Se Se Mg Mg Se Se Se Se Mg Mg Se Se Se Se Mg Mg Se Se Se Se Mg Mg Se Se Se Se Mg Mg Se Se Se Se Mg Mg Se Se Se Se Mg Mg Se Se Se Se Mg Mg Se Se Se Se Mg Mg Se Se Se Se Mg Mg Se Se Se Se Mg Mg Se Se Se Se Mg Mg Se Se Se Se Mg Mg Se Se Se Se Mg Mg Se Se Se Se Mg Mg Se Se Se Se Mg Mg Se Se Se Se Mg Mg Se Se Se Se Mg Mg Se Se Se Se Mg Mg Se Se Se Se Mg Mg Se Se Se Se Mg Mg Se Se Se Se Mg Mg Se Se Se Se Mg Mg Se Se", "substrate_atoms": 108, "positions_from_the_learned_potential_A": [[2.75, 17.74, 7.04], [1.07, 1.9, 7.95], [2.82, 3.88, 9.06], [0.57, 17.84, 10.96], [3.28, 1.98, 11.97], [0.59, 3.97, 13.0], [2.83, 0.0, 14.81], [1.05, 1.98, 15.84], [2.83, 3.97, 16.86], [0.59, 0.0, 18.68], [3.28, 1.98, 19.71], [0.59, 3.97, 20.73], [2.83, 0.0, 22.55], [1.05, 1.98, 23.58], [2.81, 3.98, 24.62], [0.53, 0.07, 26.51], [3.25, 2.05, 27.48], [0.42, 3.99, 28.57], [2.75, 5.84, 7.04], [1.07, 7.85, 7.95], [2.82, 9.83, 9.06], [0.57, 5.94, 10.96], [3.28, 7.93, 11.97], [0.59, 9.92, 13.0], [2.83, 5.95, 14.81], [1.05, 7.93, 15.84], [2.83, 9.92, 16.86], [0.59, 5.95, 18.68], [3.28, 7.93, 19.71], [0.59, 9.92, 20.73], [2.83, 5.95, 22.55], [1.05, 7.93, 23.58], [2.79, 9.94, 24.6], [0.47, 6.0, 26.55], [3.16, 8.03, 27.59], [0.36, 9.92, 28.43], [2.75, 11.79, 7.04], [1.07, 13.8, 7.95], [2.82, 15.78, 9.06], [0.57, 11.89, 10.96], [3.28, 13.88, 11.97], [0.59, 15.87, 13.0], [2.83, 11.9, 14.81], [1.05, 13.88, 15.84], [2.83, 15.87, 16.86], [0.59, 11.9, 18.68], [3.28, 13.88, 19.71], [0.59, 15.87, 20.73], [2.83, 11.9, 22.55], [1.05, 13.88, 23.58], [2.81, 15.88, 24.61], [0.55, 12.01, 26.51], [3.35, 13.97, 27.53], [0.55, 16.0, 28.59], [7.22, 17.74, 7.04], [5.54, 1.9, 7.95], [7.28, 3.88, 9.06], [5.04, 17.84, 10.96], [7.75, 1.98, 11.97], [5.06, 3.97, 13.0], [7.29, 0.0, 14.81], [5.52, 1.98, 15.84], [7.29, 3.97, 16.86], [5.06, 0.0, 18.68], [7.75, 1.98, 19.71], [5.06, 3.97, 20.73], [7.29, 0.0, 22.55], [5.52, 1.98, 23.58], [7.27, 3.98, 24.62], [4.98, 0.13, 26.32], [7.69, 2.03, 27.48], [4.95, 4.02, 28.49], [7.22, 5.84, 7.04], [5.54, 7.85, 7.95], [7.28, 9.83, 9.06], [5.04, 5.94, 10.96], [7.75, 7.93, 11.97], [5.06, 9.92, 13.0], [7.29, 5.95, 14.81], [5.52, 7.93, 15.84], [7.29, 9.92, 16.86], [5.06, 5.95, 18.68], [7.75, 7.93, 19.71], [5.06, 9.92, 20.73], [7.29, 5.95, 22.55], [5.52, 7.93, 23.58], [7.27, 9.93, 24.6], [4.89, 6.03, 26.49], [7.56, 7.95, 27.47], [4.93, 10.02, 28.44], [7.22, 11.79, 7.04], [5.54, 13.8, 7.95], [7.28, 15.78, 9.06], [5.04, 11.89, 10.96], [7.75, 13.88, 11.97], [5.06, 15.87, 13.0], [7.29, 11.9, 14.81], [5.52, 13.88, 15.84], [7.29, 15.87, 16.86], [5.06, 11.9, 18.68], [7.75, 13.88, 19.71], [5.06, 15.87, 20.73], [7.29, 11.9, 22.55], [5.52, 13.88, 23.58], [7.26, 15.88, 24.61], [5.05, 12.01, 26.42], [7.79, 13.98, 27.66], [4.99, 16.09, 28.39], [0.39, 7.67, 48.96], [8.38, 4.16, 48.96], [5.99, 9.92, 47.99], [6.16, 5.28, 47.99], [7.39, 7.64, 47.57], [8.35, 11.15, 47.57], [1.6, 8.84, 45.54], [0.62, 5.37, 45.54], [3.85, 7.55, 44.94], [8.26, 7.6, 44.94], [6.07, 6.32, 44.19], [7.02, 9.83, 44.19], [0.32, 7.59, 42.33], [8.31, 4.09, 42.33], [6.07, 9.82, 41.62], [6.07, 5.36, 41.62], [7.35, 7.59, 40.92], [8.3, 11.1, 40.92], [1.6, 8.87, 39.06], [0.65, 5.36, 39.06], [3.83, 7.59, 38.36], [8.3, 7.59, 38.36], [6.07, 6.32, 37.66], [7.02, 9.83, 37.65], [0.34, 7.59, 35.83], [8.31, 4.09, 35.8], [6.04, 9.84, 35.1], [6.09, 5.34, 35.07], [7.34, 7.61, 34.45], [8.32, 11.07, 34.5], [1.69, 8.91, 32.41], [0.69, 5.44, 32.46], [3.97, 7.52, 31.96], [8.25, 7.7, 32.0], [6.18, 6.4, 30.97], [7.15, 9.94, 31.07], [0.39, 16.59, 48.96], [8.38, 13.08, 48.96], [5.99, 1.0, 47.99], [6.16, 14.21, 47.99], [7.39, 16.56, 47.57], [8.35, 2.22, 47.57], [1.6, 17.76, 45.54], [0.62, 14.29, 45.54], [3.85, 16.48, 44.94], [8.26, 16.53, 44.94], [6.07, 15.24, 44.19], [7.02, 0.9, 44.19], [0.32, 16.52, 42.33], [8.31, 13.01, 42.33], [6.07, 0.9, 41.62], [6.07, 14.29, 41.62], [7.35, 16.52, 40.92], [8.3, 2.17, 40.92], [1.6, 17.79, 39.06], [0.65, 14.28, 39.06], [3.83, 16.52, 38.36], [8.3, 16.52, 38.36], [6.07, 15.24, 37.66], [7.02, 0.9, 37.65], [0.33, 16.54, 35.81], [8.32, 13.02, 35.85], [6.05, 0.91, 35.07], [6.09, 14.29, 35.13], [7.35, 16.53, 34.4], [8.31, 2.17, 34.41], [1.63, 17.83, 32.43], [0.68, 14.36, 32.5], [3.91, 16.47, 32.01], [8.26, 16.64, 31.88], [6.12, 15.23, 31.15], [7.01, 0.97, 30.99], [4.86, 3.21, 48.96], [3.91, 17.55, 48.96], [1.53, 5.46, 47.99], [1.7, 0.82, 47.99], [2.92, 3.18, 47.57], [3.88, 6.68, 47.57], [6.07, 4.37, 45.54], [5.08, 0.9, 45.54], [8.31, 3.09, 44.94], [3.8, 3.14, 44.94], [1.6, 1.86, 44.19], [2.56, 5.36, 44.19], [4.79, 3.13, 42.33], [3.84, 17.47, 42.33], [1.6, 5.36, 41.62], [1.6, 0.9, 41.62], [2.88, 3.13, 40.92], [3.83, 6.64, 40.92], [6.07, 4.4, 39.06], [5.11, 0.9, 39.06], [8.3, 3.13, 38.36], [3.83, 3.13, 38.36], [1.6, 1.86, 37.66], [2.56, 5.36, 37.65], [4.81, 3.14, 35.8], [3.84, 17.49, 35.83], [1.58, 5.37, 35.08], [1.61, 0.88, 35.07], [2.87, 3.14, 34.43], [3.85, 6.62, 34.44], [6.11, 4.48, 32.39], [5.13, 0.95, 32.46], [8.37, 3.09, 31.93], [3.75, 3.24, 31.96], [1.65, 1.92, 31.01], [2.59, 5.44, 31.0], [4.86, 12.13, 48.96], [3.91, 8.62, 48.96], [1.53, 14.38, 47.99], [1.7, 9.75, 47.99], [2.92, 12.1, 47.57], [3.88, 15.61, 47.57], [6.07, 13.3, 45.54], [5.08, 9.83, 45.54], [8.31, 12.02, 44.94], [3.8, 12.07, 44.94], [1.6, 10.78, 44.19], [2.56, 14.29, 44.19], [4.79, 12.06, 42.33], [3.84, 8.55, 42.33], [1.6, 14.29, 41.62], [1.6, 9.82, 41.62], [2.88, 12.05, 40.92], [3.83, 15.56, 40.92], [6.07, 13.33, 39.06], [5.11, 9.82, 39.06], [8.3, 12.05, 38.36], [3.83, 12.05, 38.36], [1.6, 10.78, 37.66], [2.56, 14.29, 37.65], [4.81, 12.07, 35.87], [3.85, 8.54, 35.82], [1.58, 14.32, 35.1], [1.63, 9.79, 35.08], [2.88, 12.06, 34.5], [3.84, 15.55, 34.46], [6.18, 13.34, 32.59], [5.2, 9.85, 32.49], [8.44, 12.01, 32.08], [3.89, 12.16, 32.13], [1.78, 10.97, 31.22], [2.63, 14.31, 31.13]], "relaxed_positions_A": [[2.75, 17.74, 7.04], [1.07, 1.9, 7.95], [2.82, 3.88, 9.06], [0.57, 17.84, 10.96], [3.28, 1.98, 11.97], [0.59, 3.97, 13.0], [2.83, 0.0, 14.81], [1.05, 1.98, 15.84], [2.83, 3.97, 16.86], [0.59, 0.0, 18.68], [3.28, 1.98, 19.71], [0.59, 3.97, 20.73], [2.83, 0.0, 22.55], [1.05, 1.98, 23.58], [2.81, 3.97, 24.61], [0.53, 0.06, 26.48], [3.25, 2.02, 27.45], [0.44, 3.99, 28.52], [2.75, 5.84, 7.04], [1.07, 7.85, 7.95], [2.82, 9.83, 9.06], [0.57, 5.94, 10.96], [3.28, 7.93, 11.97], [0.59, 9.92, 13.0], [2.83, 5.95, 14.81], [1.05, 7.93, 15.84], [2.83, 9.92, 16.86], [0.59, 5.95, 18.68], [3.28, 7.93, 19.71], [0.59, 9.92, 20.73], [2.83, 5.95, 22.55], [1.05, 7.93, 23.58], [2.79, 9.94, 24.6], [0.5, 5.98, 26.52], [3.17, 8.0, 27.57], [0.4, 9.91, 28.42], [2.75, 11.79, 7.04], [1.07, 13.8, 7.95], [2.82, 15.78, 9.06], [0.57, 11.89, 10.96], [3.28, 13.88, 11.97], [0.59, 15.87, 13.0], [2.83, 11.9, 14.81], [1.05, 13.88, 15.84], [2.83, 15.87, 16.86], [0.59, 11.9, 18.68], [3.28, 13.88, 19.71], [0.59, 15.87, 20.73], [2.83, 11.9, 22.55], [1.05, 13.88, 23.58], [2.81, 15.87, 24.6], [0.56, 11.99, 26.51], [3.33, 13.96, 27.5], [0.56, 15.99, 28.56], [7.22, 17.74, 7.04], [5.54, 1.9, 7.95], [7.28, 3.88, 9.06], [5.04, 17.84, 10.96], [7.75, 1.98, 11.97], [5.06, 3.97, 13.0], [7.29, 0.0, 14.81], [5.52, 1.98, 15.84], [7.29, 3.97, 16.86], [5.06, 0.0, 18.68], [7.75, 1.98, 19.71], [5.06, 3.97, 20.73], [7.29, 0.0, 22.55], [5.52, 1.98, 23.58], [7.27, 3.98, 24.61], [4.99, 0.12, 26.28], [7.68, 2.02, 27.45], [4.96, 3.99, 28.49], [7.22, 5.84, 7.04], [5.54, 7.85, 7.95], [7.28, 9.83, 9.06], [5.04, 5.94, 10.96], [7.75, 7.93, 11.97], [5.06, 9.92, 13.0], [7.29, 5.95, 14.81], [5.52, 7.93, 15.84], [7.29, 9.92, 16.86], [5.06, 5.95, 18.68], [7.75, 7.93, 19.71], [5.06, 9.92, 20.73], [7.29, 5.95, 22.55], [5.52, 7.93, 23.58], [7.27, 9.93, 24.6], [4.91, 6.0, 26.5], [7.59, 7.94, 27.43], [4.95, 10.0, 28.41], [7.22, 11.79, 7.04], [5.54, 13.8, 7.95], [7.28, 15.78, 9.06], [5.04, 11.89, 10.96], [7.75, 13.88, 11.97], [5.06, 15.87, 13.0], [7.29, 11.9, 14.81], [5.52, 13.88, 15.84], [7.29, 15.87, 16.86], [5.06, 11.9, 18.68], [7.75, 13.88, 19.71], [5.06, 15.87, 20.73], [7.29, 11.9, 22.55], [5.52, 13.88, 23.58], [7.27, 15.87, 24.6], [5.05, 11.99, 26.41], [7.77, 13.96, 27.63], [5.0, 16.07, 28.35], [0.4, 7.67, 48.99], [8.39, 4.16, 48.99], [6.0, 9.92, 48.02], [6.17, 5.28, 48.02], [7.4, 7.64, 47.59], [8.36, 11.15, 47.59], [1.61, 8.84, 45.57], [0.62, 5.36, 45.57], [3.85, 7.55, 44.97], [8.27, 7.6, 44.97], [6.08, 6.32, 44.22], [7.03, 9.82, 44.21], [0.33, 7.59, 42.36], [8.31, 4.09, 42.36], [6.08, 9.82, 41.65], [6.08, 5.36, 41.65], [7.36, 7.59, 40.95], [8.31, 11.1, 40.95], [1.61, 8.86, 39.09], [0.66, 5.36, 39.09], [3.84, 7.59, 38.39], [8.31, 7.59, 38.39], [6.08, 6.32, 37.68], [7.03, 9.82, 37.68], [0.35, 7.59, 35.83], [8.31, 4.09, 35.81], [6.05, 9.84, 35.1], [6.1, 5.34, 35.06], [7.35, 7.61, 34.46], [8.33, 11.08, 34.51], [1.68, 8.92, 32.42], [0.7, 5.43, 32.45], [3.98, 7.52, 31.95], [8.26, 7.71, 31.99], [6.19, 6.4, 30.96], [7.14, 9.96, 31.07], [0.4, 16.59, 48.99], [8.39, 13.08, 48.99], [6.0, 1.0, 48.02], [6.17, 14.21, 48.02], [7.4, 16.56, 47.59], [8.36, 2.22, 47.59], [1.61, 17.76, 45.57], [0.62, 14.29, 45.57], [3.85, 16.48, 44.97], [8.27, 16.53, 44.97], [6.08, 15.24, 44.22], [7.03, 0.9, 44.21], [0.33, 16.52, 42.36], [8.31, 13.01, 42.36], [6.08, 0.9, 41.65], [6.08, 14.28, 41.65], [7.36, 16.52, 40.95], [8.31, 2.17, 40.95], [1.61, 17.79, 39.09], [0.66, 14.28, 39.09], [3.84, 16.52, 38.39], [8.31, 16.51, 38.39], [6.08, 15.24, 37.68], [7.03, 0.9, 37.68], [0.33, 16.55, 35.82], [8.33, 13.02, 35.86], [6.05, 0.91, 35.05], [6.1, 14.29, 35.14], [7.36, 16.53, 34.41], [8.31, 2.18, 34.41], [1.63, 17.84, 32.43], [0.69, 14.36, 32.5], [3.93, 16.47, 31.98], [8.26, 16.65, 31.87], [6.14, 15.21, 31.15], [7.01, 0.99, 30.96], [4.87, 3.21, 48.99], [3.92, 17.55, 48.99], [1.54, 5.46, 48.02], [1.71, 0.82, 48.02], [2.93, 3.17, 47.59], [3.89, 6.68, 47.59], [6.08, 4.37, 45.57], [5.09, 0.9, 45.57], [8.32, 3.09, 44.97], [3.81, 3.14, 44.97], [1.61, 1.85, 44.22], [2.56, 5.36, 44.21], [4.8, 3.13, 42.36], [3.85, 17.47, 42.36], [1.61, 5.36, 41.65], [1.61, 0.9, 41.65], [2.89, 3.13, 40.95], [3.84, 6.64, 40.95], [6.07, 4.4, 39.09], [5.12, 0.9, 39.09], [8.31, 3.13, 38.39], [3.84, 3.13, 38.39], [1.61, 1.85, 37.68], [2.56, 5.36, 37.68], [4.8, 3.14, 35.81], [3.85, 17.49, 35.83], [1.59, 5.37, 35.07], [1.62, 0.88, 35.06], [2.88, 3.14, 34.42], [3.86, 6.63, 34.44], [6.11, 4.48, 32.39], [5.14, 0.96, 32.43], [8.38, 3.09, 31.91], [3.76, 3.25, 31.91], [1.66, 1.9, 31.0], [2.59, 5.46, 30.99], [4.87, 12.13, 48.99], [3.92, 8.62, 48.99], [1.54, 14.38, 48.02], [1.71, 9.75, 48.02], [2.93, 12.1, 47.59], [3.89, 15.61, 47.59], [6.08, 13.3, 45.57], [5.09, 9.83, 45.57], [8.32, 12.02, 44.97], [3.81, 12.07, 44.97], [1.61, 10.78, 44.22], [2.56, 14.29, 44.21], [4.8, 12.05, 42.36], [3.85, 8.55, 42.36], [1.61, 14.29, 41.65], [1.61, 9.82, 41.65], [2.89, 12.05, 40.95], [3.84, 15.56, 40.95], [6.07, 13.33, 39.09], [5.12, 9.82, 39.09], [8.31, 12.05, 38.39], [3.84, 12.05, 38.39], [1.61, 10.78, 37.68], [2.56, 14.29, 37.68], [4.82, 12.07, 35.88], [3.86, 8.54, 35.83], [1.58, 14.32, 35.1], [1.64, 9.78, 35.08], [2.89, 12.07, 34.51], [3.85, 15.56, 34.46], [6.18, 13.34, 32.61], [5.21, 9.84, 32.5], [8.46, 12.02, 32.08], [3.9, 12.17, 32.11], [1.79, 10.97, 31.23], [2.63, 14.32, 31.11]], "largest_force_eV_per_A": 0.025}, "run_times": ["structure search with the learned potential PET-MAD and D3 (252 atoms): 390 s on 16 vCPUs (AMD EPYC).", "r²SCAN+rVV10 potentials and edges of a bulk crystal in our DFT code, 2 runs (3 to 12 atoms): 4 to 12 s each on 16 vCPUs (AMD EPYC, Intel Xeon).", "HSE06 band edges of a bulk crystal in our DFT code, 2 runs (3 to 12 atoms): 7 to 14 s each on 16 vCPUs (AMD EPYC).", "r²SCAN+rVV10 relaxation of a slab in our DFT code (252 atoms): 547 s on 60 vCPUs (AMD EPYC).", "r²SCAN+rVV10 single point of a slab in our DFT code (252 atoms): 352 s on 60 vCPUs (AMD EPYC).", "r²SCAN+rVV10 relaxation of a slab in our DFT code, 2 runs (108 to 144 atoms): 171 to 179 s each on 16 vCPUs (AMD EPYC).", "r²SCAN+rVV10 single point of a slab in our DFT code, 2 runs (108 to 144 atoms): 146 to 233 s each on 16 vCPUs (AMD EPYC).", "r²SCAN+rVV10 relaxation of a slab in our DFT code, with no result as it stopped with an error, 2 runs: 279 to 341 s each on 16 vCPUs (AMD EPYC, Intel Xeon)."]}